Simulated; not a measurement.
{"property": "nucleation of a metal on a surface: a small cluster", "metal": "Ru", "atoms": 2, "substrate": "Ru(0001), with a full layer of H in fcc hollows", "series": ["Ru clusters on Ru(0001), with a full layer of H in fcc hollows, by the number of atoms", "Clusters of 2 atoms on Ru(0001), with a full layer of H in fcc hollows, by the metal", "Clusters of 2 Ru atoms, by the substrate"], "slab": "The slab was cut from the bulk crystal, with 4 atomic layers. The lowest 2 are held at the bulk's places. Its cell has 80 atoms.", "method": "Plane-wave PAW DFT, with a dipole correction, a 3×3 k-mesh and 0.15 eV of Gaussian smearing, from which the energies are extrapolated to none. r²SCAN+rVV10 (cutoff 510 eV) chose the structures. RPBE (510 eV) and PBEsol (510 eV) relaxed those again wherever they give a value, with no wider search. All are on r²SCAN+rVV10's lattice. In the DFT code each final energy had a search for lower electronic states with collinear spins, which doesn't try every magnetic order. There is no spin–orbit, zero-point or thermal term, and no vibrations were calculated. The free atom is in each method's lowest state, which needn't be the real atom's.", "search": "The learned potentials PET-MAD-S v1.6.0 and PET-OMat-S v1.0.0 (with D3) and a third one relaxed 430 random, grown and altered starts, and any that split or came within 4.3 Å of its periodic image was dropped. r²SCAN+rVV10 at 450 eV on a 2×2 k-mesh shifted off Γ began to relax 8 of their low structures, and went on with 4, of which 2 had the full settings. A potential also chose some of the relaxations' steps, but every structure here ends on DFT's own forces (at most 0.06 eV/Å, or 0.08 in the other relaxed methods). In RPBE the lone adatom is a lower one, at another site or spin than the one that is printed, from a separate search for its diffusion in the same cell. The clusters had no such search, so that is left out of the agreement on the binding's sign.", "definitions": "On the learned potentials most of this metal's clusters break bonds of this surface, so flat and heaped ones aren't compared. The energies are of the lowest structure that was met by relaxing clusters onto the surface, and include any reaction, so the binding against free atoms is only a lower bound. A positive binding is a gain.", "known_errors": "This method missed our own marks against measurements. In r²SCAN+rVV10, dimers' binding on metals had a median error of 47% (0.09 eV; always guessing the measured median gives 34%), too strong in 6 of 14, with the right sign in 10 of 11 changes over 0.1 eV. Lone atoms' binding, nearly all on metals, had a median error of 26% (0.53 eV; always guessing the measured median gives 15%), too strong in 21 of 26, with the right sign in 48 of 62 changes over 0.1 eV. Whether the flat cluster of six is the lower gave the observed wetting in 50 of 59 pairs, and wrongly said 'wets' in 9 and 'does not wet' in 0, while guessing that metals alone are wetted gets 50. No nitride, silica or passivated face was among these. A search of twice the effort from another seed, on 5 random pairs of this sort, ended over 0.1 eV lower for 3 of 10 structures and as much higher for 1 (by at most 0.6 eV, or 4% of that one's binding against free atoms).", "doubts": ["Some of these results are doubtful; see the notes after them."], "energies_eV": {"binding per atom, against lone adatoms": {"r²SCAN+rVV10": 0.76, "RPBE": 0.68, "PBEsol": 0.79}, "energy per atom over the bulk metal": {"r²SCAN+rVV10": 2.02, "RPBE": 1.73, "PBEsol": 2.14}, "binding per atom, against free atoms": {"r²SCAN+rVV10": 4.65, "RPBE": 4.25, "PBEsol": 5.63}}, "agreement_on_the_sign": {"binding per atom, against lone adatoms": "all 2 methods agree"}, "structures_in_r²SCAN+rVV10": {"surface_cell_ang": [[10.79, 0.0], [-5.39, 9.34]], "lowest": {"shape": "a line", "distances_between_neighbours_ang": [2.4], "each_atom's_nearest_in_the_slab_ang": ["H 1.60, H 1.81, Ru 2.43, Ru 2.54", "H 1.59, H 1.77, Ru 2.41, Ru 2.54, Ru 2.66"], "heights_over_the_clean_slab's_highest_atom_but_H_ang": [2.05, 1.93], "slab_bonds_parted": {"H–Ru": 8}, "largest_move_of_a_slab_atom_but_H_ang": 0.12, "bader_charge_e": 0.6, "atoms'_Hirshfeld_moments_muB": [0.0, 0.0], "moment_of_the_cell_muB": 0.0, "work_function_eV": 5.02, "binding_within_the_cluster_lifted_off_and_frozen_eV": 2.6, "binding_of_that_frozen_cluster_to_the_slab_eV": 6.7, "distance_to_its_periodic_image_ang": 8.6, "atoms_from_its_middle_ang": ["Ru -1.11 -0.45 0.06", "Ru 1.11 0.45 -0.06"], "nearest_slab_atoms_ang": ["H 2.21 -0.57 0.48", "H -0.75 -1.82 0.80", "H 0.06 0.12 1.32", "H -2.20 1.02 -0.67", "H 2.81 1.26 -0.88", "Ru 0.07 -0.39 -2.07", "Ru 1.48 2.08 -1.97", "Ru -2.57 -0.33 -2.02", "Ru 2.81 -0.32 -1.96", "Ru -1.22 -2.58 -1.93", "H -3.88 -1.06 -0.96", "Ru -1.23 2.00 -1.96", "H 1.44 3.61 -0.92", "H 0.12 -3.43 -0.97"]}}, "lone_adatom": {"binding_against_the_free_atom_eV": {"r²SCAN+rVV10": 3.89, "RPBE": 3.57, "PBEsol": 4.84}, "in_r²SCAN+rVV10": {"each_atom's_nearest_in_the_slab_ang": ["H 1.81, H 1.99, H 2.00, Ru 2.44, Ru 2.45, Ru 2.78"], "heights_over_the_clean_slab's_highest_atom_but_H_ang": [1.92], "largest_move_of_a_slab_atom_but_H_ang": 0.12, "bader_charge_e": 0.32, "atoms'_Hirshfeld_moments_muB": [1.9], "moment_of_the_cell_muB": 3.3, "work_function_eV": 4.49}}, "free_atom's_unpaired_electrons": {"r²SCAN+rVV10": 4.0, "RPBE": 4.0, "PBEsol": 4.0}, "bulk_metal_cohesive_energy_eV": {"r²SCAN+rVV10": 6.67, "RPBE": 5.98, "PBEsol": 7.77}, "clean_slab_in_r²SCAN+rVV10": {"work_function_eV": 5.06}, "notes_on_the_results": {"doubts": ["On the learned potentials, bonds of the slab parted under 97% of the clusters of four that were let down on it. Such structures are many, so a lower one may well have been missed, for the lone adatom too."]}, "run_times": ["relaxations with a learned potential, and not DFT, 3 runs (81 to 82 atoms): 7 to 13 s each on one shared H100.", "search for a cluster's structures on the learned potential PET-MAD-S v1.6.0, 2 runs (81 to 82 atoms): 470 to 684 s each on 8 vCPUs (AMD EPYC, Intel Xeon).", "search for a cluster's structures on the learned potential PET-OMat-S v1.0.0, 2 runs (81 to 82 atoms): 185 to 933 s each on 8 vCPUs (AMD EPYC).", "r²SCAN+rVV10 points of a first look at a cluster, in the DFT code, 7 runs (81 to 82 atoms): 197 to 738 s each on 8 vCPUs (AMD EPYC, Intel Xeon).", "r²SCAN+rVV10 points of a first look at a cluster (first steps chosen on PET-MAD-S v1.6.0, corrected to them), in the DFT code, 4 runs (81 to 82 atoms): 269 to 540 s each on 8 vCPUs (AMD EPYC, Intel Xeon).", "r²SCAN+rVV10 points of a first look at a cluster (first steps chosen on PET-OMat-S v1.0.0, corrected to them), in the DFT code, 5 runs (81 to 82 atoms): 186 to 359 s each on 8 vCPUs (AMD EPYC, Intel Xeon).", "r²SCAN+rVV10 points that relax a cluster (first steps chosen on PET-OMat-S v1.0.0, corrected to them), in the DFT code, 2 runs (81 to 82 atoms): 275 to 455 s each on 8 vCPUs (Intel Xeon).", "r²SCAN+rVV10 points that relax a cluster, with the search for lower states, in the DFT code, 2 runs (82 atoms): 1,176 to 1,557 s each on 16 vCPUs (AMD EPYC).", "RPBE points that relax a cluster, with the search for lower states, in the DFT code (82 atoms): 343 s on 16 vCPUs (AMD EPYC).", "PBEsol points that relax a cluster, with the search for lower states, in the DFT code (82 atoms): 677 s on 16 vCPUs (Intel Xeon).", "r²SCAN+rVV10 single points of a cluster lifted off its slab, with the search for lower states, in the DFT code (2 atoms): 206 s on 8 vCPUs (Intel Xeon).", "r²SCAN+rVV10 relaxation of a clean slab (80 atoms): 507 s on 16 vCPUs (AMD EPYC).", "test of whether clusters break a slab's bonds, on the learned potential PET-MAD-S v1.6.0 (84 atoms): 439 s on 4 vCPUs (AMD EPYC).", "test of whether clusters break a slab's bonds, on the learned potential PET-OMat-S v1.0.0 (84 atoms): 247 s on 4 vCPUs (AMD EPYC).", "drawing of a cluster's random starts, 5 runs (81 to 83 atoms): 2 to 3 s each on 4 vCPUs (AMD EPYC).", "r²SCAN+rVV10 points that relax a cluster, with the search for lower states (first steps chosen on PET-OMat-S v1.0.0, corrected to them), in the DFT code, 2 runs (81 atoms): 1,042 to 1,970 s each on 16 vCPUs (Intel Xeon).", "RPBE relaxation of a clean slab, 2 runs (80 atoms): 26 to 483 s each on 16 vCPUs (AMD EPYC).", "RPBE points that relax a cluster, with the search for lower states (first steps chosen on PET-OMat-S v1.0.0, corrected to them), in the DFT code (81 atoms): 691 s on 16 vCPUs (Intel Xeon).", "PBEsol relaxation of a clean slab, 2 runs (80 atoms): 29 to 568 s each on 16 vCPUs (AMD EPYC).", "PBEsol points that relax a cluster, with the search for lower states (first steps chosen on PET-OMat-S v1.0.0, corrected to them), in the DFT code (81 atoms): 789 s on 16 vCPUs (Intel Xeon).", "r²SCAN+rVV10 single point of a clean slab, with the search for lower states, in the DFT code (80 atoms): 492 s on 16 vCPUs (AMD EPYC).", "r²SCAN+rVV10 states of a free atom in the DFT code (1 atoms): 43 s on 8 vCPUs (AMD EPYC).", "r²SCAN+rVV10 relaxation of a bulk metal in the DFT code (2 atoms): 17 s on 8 vCPUs (AMD EPYC).", "RPBE single point of a clean slab, with the search for lower states, in the DFT code (80 atoms): 256 s on 16 vCPUs (AMD EPYC).", "RPBE states of a free atom in the DFT code (1 atoms): 18 s on 8 vCPUs (AMD EPYC).", "RPBE relaxation of a bulk metal in the DFT code (2 atoms): 10 s on 8 vCPUs (AMD EPYC).", "PBEsol single point of a clean slab, with the search for lower states, in the DFT code (80 atoms): 253 s on 16 vCPUs (AMD EPYC).", "PBEsol states of a free atom in the DFT code (1 atoms): 14 s on 8 vCPUs (AMD EPYC).", "PBEsol relaxation of a bulk metal in the DFT code (2 atoms): 10 s on 8 vCPUs (AMD EPYC)."]}